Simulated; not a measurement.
{"property": "how strain changes a point defect's energies", "host": "diamond", "formula": "C", "defect": "a vacancy of C paired with an interstitial H", "symbol": "v_C–H_i", "method": "Plane-wave PAW DFT, in a supercell of 256 sites with one k-point away from Γ, Gaussian smearing of 0.01 eV and no symmetry, at 0 K and without vibrations, dispersion or spin–orbit coupling. Each charge starts from its own lowest site, structure and spin, which a search of many sites, rebonded shapes and random moves had found in r²SCAN and HSE06, without strain and with an older build. HSE06 relaxed the atoms to 0.005 eV/Å without strain, and to 0.01 at each strain of the series. DD-r²SCAN, r²SCAN and HSEsol each moved the atoms again, without strain. Each method has its own lattice and elastic constants, and its cutoff's middle is 510 eV in HSE06, 570 eV in DD-r²SCAN, 570 eV in r²SCAN and 570 eV in HSEsol. DD-r²SCAN is a dielectric-dependent global hybrid on r²SCAN, whose 17.3% of exact exchange is the inverse of r²SCAN's optical permittivity. G₀W₀ gives only the slope of the host's gap, on r²SCAN's orbitals and lattice and among 6×6×6 k-points. Each relaxed cell was searched for lower electronic states, with an open shell's net spin held. A strained one starts from the unstrained structure and magnetic order, so another form may come lower under strain. Dipoles come from the stress less the perfect supercell's, averaged over the defect's own symmetry. Charged formation energies have Kumagai and Oba's correction, with r²SCAN's static permittivity and its slope in the strain. Their dipoles take the band edge's own slope, in place of the program's estimated offset.", "known_error": "Against measurements, and as a share of their mean size, HSE06 missed the volumes of 12 dopants in Si, Ge, GaAs and diamond by 20% on average, the pressure shifts of 16 levels in Si, Ge, GaAs and InP by 19%, and the traceless dipoles of 6 defects in Si and diamond by 26%, with every clear sign right. Most of those levels' shifts are largely the band's own. No other host was checked, and so no oxide or nitride.", "definitions": "Strain and stress are positive in tension. The conventional cell's a lies along x and its b in the plane of x and y, and tensors are listed as xx, yy, zz, yz, xz and xy. The elastic dipole is minus the formation energy's slope in the strain, with the atoms' chemical potentials fixed. The relaxation volume is that energy's slope in the pressure, where 1 Å³ is 6.24 meV/GPa. It's the crystal's change of volume at a fixed number of sites. An atom's listed neighbours are only its nearest, and may leave out bonds that are over about a tenth longer. So these volumes and the series leave out the new site that a vacancy's atom may take elsewhere, which its formation volume and enthalpy would include. A charged defect's values depend on where its electrons go, and have the Fermi level tied to the valence band's top unless they name the conduction band. Where a strain splits either edge, dipoles and slopes take its mean, while the series takes the highest valence state and the lowest conduction one. Under biaxial strain the crystal is a film on the named plane with a free face, and under uniaxial stress a bar along the named direction with free sides, both by linear elasticity. Slopes are for the printed orientation under each equivalent plane or direction. The series takes at each sign the one that lowers the energy most, as if the defect could turn. Each charge is oriented and turned by itself, so the difference of two charges' printed slopes needn't be a level's.", "notes": ["By the search it can also take the charge -3 and -2, at which it wasn't strained.", "DD-r²SCAN has no value for the charge +1, since its spin was shared out differently."], "host_crystal": {"space_group": "Fd-3m", "a_b_c_Å": {"HSE06": [3.546, 3.546, 3.546], "DD-r²SCAN": [3.546, 3.546, 3.546], "r²SCAN": [3.56, 3.56, 3.56], "HSEsol": [3.534, 3.534, 3.534]}, "volume_per_atom_Å3": {"HSE06": 5.57, "DD-r²SCAN": 5.57, "r²SCAN": 5.64, "HSEsol": 5.52}, "bulk_modulus_GPa": {"HSE06": 470, "DD-r²SCAN": 471, "r²SCAN": 451, "HSEsol": 481}, "elastic_constants_in_HSE06_GPa": {"C11": 1138, "C12": 137, "C44": 609}, "band_gap_eV": {"HSE06": 5.33, "DD-r²SCAN": 5.62, "r²SCAN": 4.36, "HSEsol": 5.28}, "gap_under_pressure_meV_per_GPa": {"HSE06": 5.3, "DD-r²SCAN": 5.5, "r²SCAN": 5.2, "HSEsol": 5.3, "G₀W₀": 6.2}, "dipole_to_add_per_unit_charge_for_the_conduction_band_in_HSE06_eV": [2.5, 2.5, 2.5, 0.0, 0.0, 0.0]}, "states": [{"charge": 1, "net_spin_μB": 0, "structure_in_HSE06": {"point_group_within_0.04_Å": "m", "in_words": "One H has 1 C at 1.05 Å, and lies 0.63 Å from a site of C, which in the perfect crystal has 4 neighbours at a mean 1.53 Å.", "nearest_atoms_Å": ["H 0.00 0.00 0.00", "C 0.61 -0.61 0.61"]}, "Bader_charges_and_volumes_in_HSE06": "H +0.04 e and 2.5 Å³", "elastic_dipole_eV": {"HSE06": [6.7, 6.5, 6.5, -5.1, 5.3, -5.3], "r²SCAN": [6.8, 6.7, 6.7, -4.2, 4.4, -4.4], "HSEsol": [6.1, 6.1, 6.1, -5.9, 5.9, -5.9]}, "relaxation_volume_Å3": {"HSE06": 2.2, "r²SCAN": 2.4, "HSEsol": 2.0}, "relaxation_volume_with_the_Fermi_level_at_the_conduction_band_Å3": {"HSE06": 3.1, "r²SCAN": 3.2, "HSEsol": 2.9}, "slopes_of_the_formation_energy": {"meV_per_%_of_biaxial_strain": {"(0 0 1), (0 1 0)": {"HSE06": -117, "r²SCAN": -121, "HSEsol": -107}, "(1 0 0)": {"HSE06": -114, "r²SCAN": -119, "HSEsol": -107}}, "meV_per_%_of_strain_under_uniaxial_stress": {"[1 1 0], [1 0 -1], [0 1 1]": {"HSE06": -5, "r²SCAN": -16, "HSEsol": 7}, "[1 -1 0], [1 0 1]": {"HSE06": -111, "r²SCAN": -104, "HSEsol": -113}, "[0 1 -1]": {"HSE06": -108, "r²SCAN": -101, "HSEsol": -113}}}}, {"charge": 0, "net_spin_μB": 1, "structure_in_HSE06": {"point_group_within_0.04_Å": "m", "in_words": "One H has 1 C at 1.07 Å, and lies 0.58 Å from a site of C, which in the perfect crystal has 4 neighbours at a mean 1.53 Å. The largest moments, in μB, are 0.50 on C, 0.50 on C and -0.43 on C.", "nearest_atoms_Å": ["H 0.00 0.00 0.00", "C 0.61 -0.64 0.61", "C 0.62 1.27 -1.34", "C -1.34 1.27 0.62", "C -1.33 -0.64 -1.33"]}, "Bader_charges_and_volumes_in_HSE06": "H +0.08 e and 2.4 Å³", "elastic_dipole_eV": {"HSE06": [8.9, 3.6, 8.9, -2.9, 1.1, -2.9], "DD-r²SCAN": [9.0, 4.3, 9.0, -2.4, 0.9, -2.4], "r²SCAN": [8.6, 3.5, 8.6, -2.6, 1.0, -2.6], "HSEsol": [8.7, 3.0, 8.7, -3.2, 1.3, -3.2]}, "relaxation_volume_Å3": {"HSE06": 2.4, "DD-r²SCAN": 2.5, "r²SCAN": 2.5, "HSEsol": 2.3}, "slopes_of_the_formation_energy": {"meV_per_%_of_biaxial_strain": {"(0 0 1), (1 0 0)": {"HSE06": -104, "DD-r²SCAN": -114, "r²SCAN": -103, "HSEsol": -95}, "(0 1 0)": {"HSE06": -169, "DD-r²SCAN": -171, "r²SCAN": -165, "HSEsol": -167}}, "meV_per_%_of_strain_under_uniaxial_stress": {"[1 1 0], [0 1 1]": {"HSE06": -22, "DD-r²SCAN": -32, "r²SCAN": -24, "HSEsol": -14}, "[1 -1 0], [0 1 -1]": {"HSE06": -81, "DD-r²SCAN": -80, "r²SCAN": -77, "HSEsol": -80}, "[1 0 -1]": {"HSE06": -73, "DD-r²SCAN": -75, "r²SCAN": -72, "HSEsol": -70}, "[1 0 1]": {"HSE06": -95, "DD-r²SCAN": -94, "r²SCAN": -91, "HSEsol": -96}}}}, {"charge": -1, "net_spin_μB": 2, "structure_in_HSE06": {"point_group_within_0.04_Å": "3m", "in_words": "One H has 1 C at 1.07 Å, and lies 0.60 Å from a site of C, which in the perfect crystal has 4 neighbours at a mean 1.53 Å. The largest moments, in μB, are 0.41 on C, 0.41 on C and 0.41 on C.", "nearest_atoms_Å": ["H 0.00 0.00 0.00", "C 0.62 -0.62 0.62", "C 0.59 1.30 -1.30", "C -1.30 1.30 0.59", "C -1.30 -0.59 -1.30"]}, "Bader_charges_and_volumes_in_HSE06": "H +0.16 e and 2.0 Å³", "elastic_dipole_eV": {"HSE06": [6.1, 6.1, 6.1, -3.0, 3.0, -3.0], "DD-r²SCAN": [6.2, 6.2, 6.2, -3.0, 3.0, -3.0], "r²SCAN": [6.0, 6.0, 6.0, -2.7, 2.7, -2.7], "HSEsol": [5.9, 5.9, 5.9, -3.1, 3.1, -3.1]}, "relaxation_volume_Å3": {"HSE06": 2.1, "DD-r²SCAN": 2.1, "r²SCAN": 2.1, "HSEsol": 2.0}, "relaxation_volume_with_the_Fermi_level_at_the_conduction_band_Å3": {"HSE06": 1.2, "DD-r²SCAN": 1.2, "r²SCAN": 1.3, "HSEsol": 1.1}, "slopes_of_the_formation_energy": {"meV_per_%_of_biaxial_strain": {"(0 0 1), (0 1 0), (1 0 0)": {"HSE06": -107, "DD-r²SCAN": -110, "r²SCAN": -106, "HSEsol": -103}}, "meV_per_%_of_strain_under_uniaxial_stress": {"[1 1 0], [1 0 -1], [0 1 1]": {"HSE06": -23, "DD-r²SCAN": -24, "r²SCAN": -25, "HSEsol": -20}, "[1 -1 0], [1 0 1], [0 1 -1]": {"HSE06": -83, "DD-r²SCAN": -85, "r²SCAN": -80, "HSEsol": -82}}}}], "levels": [{"transition": "(+1/0)", "above_the_valence_band_eV": {"HSE06": 0.56, "r²SCAN": 0.19, "HSEsol": 0.62}, "growth_of_its_distance_from_the_valence_band_meV_per_GPa": {"HSE06": 1, "r²SCAN": 0, "HSEsol": 1}, "growth_of_its_distance_from_the_conduction_band_meV_per_GPa": {"HSE06": 4, "r²SCAN": 5, "HSEsol": 4}}, {"transition": "(0/-1)", "above_the_valence_band_eV": {"HSE06": 2.35, "DD-r²SCAN": 2.58, "r²SCAN": 1.9, "HSEsol": 2.29}, "growth_of_its_distance_from_the_valence_band_meV_per_GPa": {"HSE06": -2, "DD-r²SCAN": -3, "r²SCAN": -2, "HSEsol": -2}, "growth_of_its_distance_from_the_conduction_band_meV_per_GPa": {"HSE06": 8, "DD-r²SCAN": 8, "r²SCAN": 7, "HSEsol": 7}}], "agreement_of_the_methods": "Each of the defect's volumes and slopes has 3 to 4 methods. Of the 21 that aren't close to zero, they differ on the sign of 1 (the uniaxial slope for the charge +1 on [1 1 0]), and their range is a median 11% of the largest size.", "series_in_HSE06": {"hydrostatic_pressure": {"volume_change_%": [-1.5, 0.0, 1.5], "pressure_GPa": [7.27, 0.0, -6.85], "band_gap_eV": [5.366, 5.328, 5.291], "charge_+1": {"change_in_formation_energy_meV": [94, 0, -104], "the_same_at_the_conduction_band_meV": [132, 0, -140], "mean_distance_from_H_to_its_1_nearest_C_Å": [1.047, 1.052, 1.056]}, "charge_0": {"change_in_formation_energy_meV": [103, 0, -111], "mean_distance_from_H_to_its_1_nearest_C_Å": [1.071, 1.072, 1.074]}, "charge_-1": {"change_in_formation_energy_meV": [87, 0, -95], "mean_distance_from_H_to_its_1_nearest_C_Å": [1.067, 1.069, 1.071]}, "(+1/0)_above_the_valence_band_eV": [0.565, 0.555, 0.548], "(0/-1)_above_the_valence_band_eV": [2.338, 2.354, 2.37]}, "biaxial_strain_on_(0 0 1)_unless_another_is_named": {"strain_%": [-2.0, -1.0, 0.0, 1.0, 2.0], "stress_GPa": [-26.73, -12.88, 0.0, 11.97, 23.08], "volume_change_per_unit_strain": 1.76, "band_gap_eV": [5.069, 5.2, 5.328, 4.952, 4.591], "rise_of_the_valence_top_beyond_its_mean_slope_meV": [146, 69, 0, 130, 254], "what_spin–orbit_coupling_would_add_to_that_rise_meV": [0, 0, 0, -5, -5], "charge_+1": {"plane": ["(1 0 0)", "(1 0 0)", null, "(0 0 1)", "(0 0 1)"], "change_in_formation_energy_meV": [260, 158, 0, -10, -64], "the_same_at_the_conduction_band_meV": [0, 30, 0, -386, -801], "mean_distance_from_H_to_its_1_nearest_C_Å": [1.046, 1.048, 1.052, 1.057, 1.062]}, "charge_0": {"plane": ["(0 0 1)", "(0 0 1)", null, "(0 1 0)", "(0 1 0)"], "change_in_formation_energy_meV": [103, 80, 0, -181, -386], "mean_distance_from_H_to_its_1_nearest_C_Å": [1.067, 1.07, 1.072, 1.074, 1.075]}, "charge_-1": {"change_in_formation_energy_meV": [6, 22, 0, -251, -523], "mean_distance_from_H_to_its_1_nearest_C_Å": [1.066, 1.067, 1.069, 1.071, 1.073]}, "(+1/0)_above_the_valence_band_eV": [0.399, 0.477, 0.555, 0.383, 0.233], "(0/-1)_above_the_valence_band_eV": [2.256, 2.296, 2.354, 2.284, 2.217]}, "uniaxial_stress_along_[1 1 0]_unless_another_is_named": {"strain_%": [-1.0, 0.0, 1.0], "stress_GPa": [-12.67, 0.0, 11.93], "volume_change_per_unit_strain": 0.87, "band_gap_eV": [5.247, 5.328, 5.13], "rise_of_the_valence_top_beyond_its_mean_slope_meV": [52, 0, 63], "what_spin–orbit_coupling_would_add_to_that_rise_meV": [-4, 0, -4], "charge_+1": {"direction": ["[1 1 0]", null, "[1 -1 0]"], "change_in_formation_energy_meV": [37, 0, -54], "the_same_at_the_conduction_band_meV": [-44, 0, -252], "mean_distance_from_H_to_its_1_nearest_C_Å": [1.048, 1.052, 1.053]}, "charge_0": {"direction": ["[1 1 0]", null, "[1 0 1]"], "change_in_formation_energy_meV": [5, 0, -100], "mean_distance_from_H_to_its_1_nearest_C_Å": [1.07, 1.072, 1.074]}, "charge_-1": {"direction": ["[1 1 0]", null, "[1 -1 0]"], "change_in_formation_energy_meV": [-38, 0, -151], "mean_distance_from_H_to_its_1_nearest_C_Å": [1.069, 1.069, 1.071]}, "(+1/0)_above_the_valence_band_eV": [0.524, 0.555, 0.509], "(0/-1)_above_the_valence_band_eV": [2.311, 2.354, 2.303]}}, "run_times": ["HSE06 relaxation and search for lower states of the perfect supercell, in the DFT code (256 atoms): 982 s on 8 vCPUs (AMD EPYC).", "HSE06 relaxation and search for lower states, in the DFT code, 3 runs (256 atoms): 27 to 92 s each on one H200.", "HSE06 relaxations and searches for lower states under strain of the perfect supercell, in the DFT code, 5 runs (256 atoms): 34 to 77 s each on one H200.", "HSE06 relaxations and searches for lower states under strain of the perfect supercell, in the DFT code, 2 runs (256 atoms): 67 to 68 s each on one H100.", "HSE06 relaxations and searches for lower states under strain, in the DFT code, 3 runs (256 atoms): 145 to 275 s each on one H200.", "DD-r²SCAN relaxation and search for lower states of the perfect supercell, in the DFT code (256 atoms): 31 s on one H200.", "DD-r²SCAN relaxation and search for lower states, in the DFT code, 2 runs (256 atoms): 38 to 49 s each on one H200.", "DD-r²SCAN relaxation and search for lower states, in the DFT code (256 atoms): 35 s on one H100.", "r²SCAN relaxation and search for lower states of the perfect supercell, in the DFT code (256 atoms): 198 s on 8 vCPUs (AMD EPYC).", "r²SCAN relaxation and search for lower states, in the DFT code, 3 runs (256 atoms): 202 to 462 s each on 8 vCPUs (AMD EPYC).", "HSEsol relaxation and search for lower states of the perfect supercell, in the DFT code (256 atoms): 33 s on one H200.", "HSEsol relaxation and search for lower states, in the DFT code, 3 runs (256 atoms): 41 to 65 s each on one H200."]}